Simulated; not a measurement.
{"series": "Thermal ALD on CoSi(100) from Co(CO)3(NO)", "what_changes": "the co-reactant", "about": "These values are gathered from the members' own records, and the series may have further members that aren't given here. A pair of members is compared in the methods that have both. The methods disagree on it if two put it in opposite orders, each by more than any stated margin, and it's otherwise too close to tell if one is within that margin. Signs are counted likewise. A percentage is null where the mean size is within the margin. Agreement between methods doesn't show that they're right.", "quantities": [{"quantity": "the width of the film's window of self-limited growth up to 400 °C, in K (25 for each temperature in it)", "methods_and_checks": ["Our own mean-field simulations of thermal ALD on one face of the film, every 25 °C from 50 to 650 °C, with rate constants from plane-wave DFT: rev-vdW-DF2's structures and vibrations, and each functional's single points. Doses are 10 Pa of the precursor for 2 s and 100 Pa of each co-reactant for 10 s. optB88-vdW is close kin to rev-vdW-DF2, and RPBE has no dispersion, which can give a molecule a false barrier to landing. The model has only the film's own surface and buries free carbon only where a quantity says so, so it can miss the decomposition that ends a real window. It assumes that by-products never return, so that an uphill cycle can run, that a dose of Si or B limits itself, and that just one layer of a compound film can react in a cycle, and mixes freely. It also assumes that H and a co-reactant's own species don't crowd the precursor's, though in DFT's layers they do. Many windows rest on that, so a note gives rev-vdW-DF2's value with shared crowding where it differs. Each cycle has its own list of steps, whose choice can change a carbon-bearing precursor's growth hundreds of times, and decide whether there is any. A full layer can jam, since a step's products need their whole size in it, which can give a false lack of growth. Growth can be very sensitive to those sizes: making one residue 7% smaller cut one cycle's a hundredfold, and giving fragments that differ only in H their own sizes, in place of one, moved some onsets by over 200 K, in several functionals alike. Growth counts as the film's where it's near its composition, the precursor doesn't go on depositing with its residues, and no one foreign solid stays favoured, with over one atom a nm² of its foreign elements on the face, through all the doses (in unlimited growth, the precursor's) of the last cycle, or of most of the last ones where they swing. One usually is after some dose, so a real film may be impure. Growth doesn't count as self-limited where a longer dose of the precursor, or of a co-reactant with Al or Zn, was found to raise the deposit steeply, to several layers. All four functionals put every checked deposition from a halide, a carbonyl or RuO4 too far uphill, by about half of its enthalpy's mean size, so a lack of growth, or etching, may be false even where they agree. This model missed our pass mark against published processes (70% of each outcome right, and temperatures within 50 K, better than guessing their median and 75% in order). So did an earlier version, whose cases guided its changes. It ran at its own doses, on flat faces, and is fitted to no case, but wasn't built blind to any. Growth counted, self-limited or not, at any temperature that the paper tried, unless one foreign solid stayed favoured. The figures are rev-vdW-DF2's. Its new cases are too few for a pass. Of 6 processes that grew the metal, it grew it in 3, but all of those are just old cases with one more dose. In 6 that grew an oxide or a nitride, it grew no metal, but nothing else either. For 7 precursors, its temperatures of decomposition were a mean 219 K from the published ones (42% of the absolute temperature; +162 K with its sign), or 120 K (23%; +40 K) if their carbon can become graphite, against 85 K for guessing their median. Many of the published ones are only upper bounds, and one is disputed. On the old cases, which are no test of the changes, it grew the metal in 19 of the 24 that did (RPBE in 4, and rev-vdW-DF2 in 2 if every adsorbate crowds every other), and wrongly in 3 of the 11 that didn't. It was off by 78 K (16%; +58 K) in 18 lowest reported temperatures of growth, against 47 K for guessing, and by 267 K (50%; +255 K) in 8 of decomposition, or 126 K (24%; +37 K) with graphite, against 86 K. Temperatures outside 50 to 650 °C count as those ends, and without graphite 9 of the 15 precursors didn't decompose below 650 °C. Most of the processes that grew the metal burn the ligands of Ru, Rh or Ir, and none confirms the model's growth from a chloride, or of a silicide or an aluminide. The model also missed our pass mark on published processes for Co, Cu, Ni, Pt, W and four nitrides, with no silicide or aluminide among them. They were listed beforehand, but the model was then changed after runs on closely related cycles, and a few weren't calculated. In rev-vdW-DF2 it grew the metal in 13 of 15 that did (7 if every adsorbate crowds every other, and 4 in RPBE), though two of those were only a Cu precursor's own decomposition. The count stayed at 13 until more of nitrogen's steps were added, which made it 14, but that came after these results had been seen, so the gain is no test. It grew the metal in just 2 of 12 more that had been set aside as poorer tests. It grew a conducting nitride in 2 of 10 that did, and only from 450 °C. Of 28 that gave an oxide, another nitride or nothing, it wrongly grew the conductor in 11 (4 with that crowding), and nothing in 14. With O₂ or O₃ as the only co-reactant, all 12 processes of Co, Cu, Ni and W really gave oxides, but it gave the metal in 7. It was off by a mean 122 K (23% of the absolute temperature; +89 K with its sign) in 11 lowest reported temperatures of growth, most of all on the nitrides, against 79 K for guessing their median. In 11 temperatures of decomposition, many only bounds and none on Cu or Ni, it was off by 264 K (51%; +264 K), or 135 K (26%; +84 K) with graphite, against 66 K. Those figures count as 650 °C the 2 that didn't grow below that, and the 7 that didn't decompose (1 with graphite)."], "members": [{"member": "Si2Cl6 and then H2", "note": "Any metal from the precursor by itself grows at this compound face's rates, though it would soon cover the face, so such growth may be false. The precursor's carbon has no sink in the model's main runs, so any that stays shuts the face, and limits the growth by assumption. A lack of deposition by the precursor alone, or a window's upper end, is therefore no sign that it's stable. In the other limit, if its carbon can also become graphite with no barrier, which may be too easy, the precursor alone first goes on depositing at 200 °C in rev-vdW-DF2. Only bare C atoms and chains become graphite, so any other fragments can jam the face, and delay that by over 100 K. Growth counts as self-limited at 350 to 425 °C in optB88-vdW, but may not be saturated, since at up to 100 K less the deposit rises steeply with a longer dose. At 150 °C in r²SCAN+rVV10 the cycles don't settle, but swing, and their mean is given. Such swings need the model's uniform layer, and may not be real. Near or below the simulated amounts of O*, DFT's layers rebuild the face or react, so their saturation is unsure, and a real face may go on reacting.", "rev-vdW-DF2": 0.0, "r²SCAN+rVV10": 0.0, "optB88-vdW": 0.0, "RPBE": 0.0}, {"member": "Si2H6", "note": "Any metal from the precursor by itself grows at this compound face's rates, though it would soon cover the face, so such growth may be false. The precursor's carbon has no sink in the model's main runs, so any that stays shuts the face, and limits the growth by assumption. A lack of deposition by the precursor alone, or a window's upper end, is therefore no sign that it's stable. In the other limit, if its carbon can also become graphite with no barrier, which may be too easy, the precursor alone first goes on depositing at 200 °C in rev-vdW-DF2. Only bare C atoms and chains become graphite, so any other fragments can jam the face, and delay that by over 100 K. Growth counts as self-limited at 250 to 425 °C in RPBE, though it's unlimited at a lower temperature. Only thresholds tell the two apart, so it may still rise in step with the dose. In rev-vdW-DF2 at 400 °C a dose converts or removes nearly all of the main solid in the one layer within reach, so with a deeper reach it might go on. Near or below the simulated amounts of O*, DFT's layers rebuild the face or react, so their saturation is unsure, and a real face may go on reacting.", "rev-vdW-DF2": 0.0, "r²SCAN+rVV10": 0.0, "optB88-vdW": 0.0, "RPBE": 0.0}, {"member": "Si3H8", "note": "Any metal from the precursor by itself grows at this compound face's rates, though it would soon cover the face, so such growth may be false. The precursor's carbon has no sink in the model's main runs, so any that stays shuts the face, and limits the growth by assumption. A lack of deposition by the precursor alone, or a window's upper end, is therefore no sign that it's stable. In the other limit, if its carbon can also become graphite with no barrier, which may be too easy, the precursor alone first goes on depositing at 200 °C in rev-vdW-DF2. Only bare C atoms and chains become graphite, so any other fragments can jam the face, and delay that by over 100 K. Growth counts as self-limited at 275 to 300 °C in RPBE, though it's unlimited at a lower temperature. Only thresholds tell the two apart, so it may still rise in step with the dose. In rev-vdW-DF2 at 400 °C a dose converts or removes nearly all of the main solid in the one layer within reach, so with a deeper reach it might go on. Near or below the simulated amounts of O*, DFT's layers rebuild the face or react, so their saturation is unsure, and a real face may go on reacting.", "rev-vdW-DF2": 0.0, "r²SCAN+rVV10": 0.0, "optB88-vdW": 0.0, "RPBE": 0.0}, {"member": "SiCl4 and then H2", "note": "Any metal from the precursor by itself grows at this compound face's rates, though it would soon cover the face, so such growth may be false. The precursor's carbon has no sink in the model's main runs, so any that stays shuts the face, and limits the growth by assumption. A lack of deposition by the precursor alone, or a window's upper end, is therefore no sign that it's stable. In the other limit, if its carbon can also become graphite with no barrier, which may be too easy, the precursor alone first goes on depositing at 200 °C in rev-vdW-DF2. Only bare C atoms and chains become graphite, so any other fragments can jam the face, and delay that by over 100 K. Growth counts as self-limited at 350 to 425 °C in optB88-vdW, but may not be saturated, since at up to 100 K less the deposit rises steeply with a longer dose. At 150 °C in r²SCAN+rVV10 the cycles don't settle, but swing, and their mean is given. Such swings need the model's uniform layer, and may not be real. Near or below the simulated amounts of O*, DFT's layers rebuild the face or react, so their saturation is unsure, and a real face may go on reacting.", "rev-vdW-DF2": 0.0, "r²SCAN+rVV10": 0.0, "optB88-vdW": 0.0, "RPBE": 0.0}, {"member": "SiH2Cl2", "note": "Any metal from the precursor by itself grows at this compound face's rates, though it would soon cover the face, so such growth may be false. The precursor's carbon has no sink in the model's main runs, so any that stays shuts the face, and limits the growth by assumption. A lack of deposition by the precursor alone, or a window's upper end, is therefore no sign that it's stable. In the other limit, if its carbon can also become graphite with no barrier, which may be too easy, the precursor alone first goes on depositing at 200 °C in rev-vdW-DF2. Only bare C atoms and chains become graphite, so any other fragments can jam the face, and delay that by over 100 K. Growth counts as self-limited at 225 °C in rev-vdW-DF2; 350 to 425 °C in optB88-vdW, but may not be saturated, since at up to 100 K less the deposit rises steeply with a longer dose. At 150 °C in optB88-vdW the cycles don't settle, but swing, and their mean is given. Such swings need the model's uniform layer, and may not be real. In rev-vdW-DF2 at 200 to 400 °C a dose converts or removes nearly all of the main solid in the one layer within reach, so with a deeper reach it might go on. Near or below the simulated amounts of N* and O*, DFT's layers rebuild the face or react, so their saturation is unsure, and a real face may go on reacting.", "rev-vdW-DF2": 0.0, "r²SCAN+rVV10": 0.0, "optB88-vdW": 0.0, "RPBE": 0.0}, {"member": "SiH2I2", "note": "Any metal from the precursor by itself grows at this compound face's rates, though it would soon cover the face, so such growth may be false. The precursor's carbon has no sink in the model's main runs, so any that stays shuts the face, and limits the growth by assumption. A lack of deposition by the precursor alone, or a window's upper end, is therefore no sign that it's stable. In the other limit, if its carbon can also become graphite with no barrier, which may be too easy, the precursor alone first goes on depositing at 200 °C in rev-vdW-DF2. Only bare C atoms and chains become graphite, so any other fragments can jam the face, and delay that by over 100 K. Growth counts as self-limited at 225 °C in rev-vdW-DF2; 375 to 450 °C in optB88-vdW, but may not be saturated, since at up to 100 K less the deposit rises steeply with a longer dose. In rev-vdW-DF2 at 200 to 400 °C a dose converts or removes nearly all of the main solid in the one layer within reach, so with a deeper reach it might go on. Near or below the simulated amounts of N* and O*, DFT's layers rebuild the face or react, so their saturation is unsure, and a real face may go on reacting.", "rev-vdW-DF2": 0.0, "r²SCAN+rVV10": 0.0, "optB88-vdW": 0.0, "RPBE": 0.0}, {"member": "SiH3CH3", "note": "Any metal from the precursor by itself grows at this compound face's rates, though it would soon cover the face, so such growth may be false. The precursor's carbon has no sink in the model's main runs, so any that stays shuts the face, and limits the growth by assumption. A lack of deposition by the precursor alone, or a window's upper end, is therefore no sign that it's stable. In the other limit, if its carbon can also become graphite with no barrier, which may be too easy, the precursor alone first goes on depositing at 200 °C in rev-vdW-DF2. Only bare C atoms and chains become graphite, so any other fragments can jam the face, and delay that by over 100 K. Growth counts as self-limited at 250 to 575 °C in RPBE, though it's unlimited at a lower temperature. Only thresholds tell the two apart, so it may still rise in step with the dose. Growth counts as self-limited at 325 to 400 °C in rev-vdW-DF2; 400 to 450 °C in optB88-vdW, but may not be saturated, since at up to 100 K less the deposit rises steeply with a longer dose. At 150 °C in optB88-vdW the cycles don't settle, but swing, and their mean is given. Such swings need the model's uniform layer, and may not be real. In rev-vdW-DF2 at 225 to 400 °C a dose converts or removes nearly all of the main solid in the one layer within reach, so with a deeper reach it might go on. Near or below the simulated amounts of N* and O*, DFT's layers rebuild the face or react, so their saturation is unsure, and a real face may go on reacting.", "rev-vdW-DF2": 0.0, "r²SCAN+rVV10": 0.0, "optB88-vdW": 0.0, "RPBE": 0.0}, {"member": "SiH3Cl", "note": "Any metal from the precursor by itself grows at this compound face's rates, though it would soon cover the face, so such growth may be false. The precursor's carbon has no sink in the model's main runs, so any that stays shuts the face, and limits the growth by assumption. A lack of deposition by the precursor alone, or a window's upper end, is therefore no sign that it's stable. In the other limit, if its carbon can also become graphite with no barrier, which may be too easy, the precursor alone first goes on depositing at 200 °C in rev-vdW-DF2. Only bare C atoms and chains become graphite, so any other fragments can jam the face, and delay that by over 100 K. Growth counts as self-limited at 250 to 525 °C in RPBE, though it's unlimited at a lower temperature. Only thresholds tell the two apart, so it may still rise in step with the dose. Growth counts as self-limited at 525 to 600 °C in optB88-vdW, but may not be saturated, since at up to 100 K less the deposit rises steeply with a longer dose. At 200 °C in rev-vdW-DF2; 250 °C in optB88-vdW the cycles don't settle, but swing, and their mean is given. Such swings need the model's uniform layer, and may not be real. In rev-vdW-DF2 at 300 to 400 °C a dose converts or removes nearly all of the main solid in the one layer within reach, so with a deeper reach it might go on. Near or below the simulated amounts of O*, DFT's layers rebuild the face or react, so their saturation is unsure, and a real face may go on reacting.", "rev-vdW-DF2": 0.0, "r²SCAN+rVV10": 0.0, "optB88-vdW": 0.0, "RPBE": 0.0}, {"member": "SiH3N(CH3)2", "note": "Any metal from the precursor by itself grows at this compound face's rates, though it would soon cover the face, so such growth may be false. The precursor's carbon has no sink in the model's main runs, so any that stays shuts the face, and limits the growth by assumption. A lack of deposition by the precursor alone, or a window's upper end, is therefore no sign that it's stable. In the other limit, if its carbon can also become graphite with no barrier, which may be too easy, the precursor alone first goes on depositing at 200 °C in rev-vdW-DF2. Only bare C atoms and chains become graphite, so any other fragments can jam the face, and delay that by over 100 K. Growth counts as self-limited at 225 to 325 and 400 to 600 °C in RPBE, though it's unlimited at a lower temperature. Only thresholds tell the two apart, so it may still rise in step with the dose. Growth counts as self-limited at 275 to 300 °C in r²SCAN+rVV10, but may not be saturated, since at up to 100 K less the deposit rises steeply with a longer dose. At 200 °C in rev-vdW-DF2; 200 and 250 °C in r²SCAN+rVV10 the cycles don't settle, but swing, and their mean is given. Such swings need the model's uniform layer, and may not be real. Near or below the simulated amounts of O*, DFT's layers rebuild the face or react, so their saturation is unsure, and a real face may go on reacting.", "rev-vdW-DF2": 0.0, "r²SCAN+rVV10": 0.0, "optB88-vdW": 0.0, "RPBE": 0.0}, {"member": "SiH4", "note": "Any metal from the precursor by itself grows at this compound face's rates, though it would soon cover the face, so such growth may be false. The precursor's carbon has no sink in the model's main runs, so any that stays shuts the face, and limits the growth by assumption. A lack of deposition by the precursor alone, or a window's upper end, is therefore no sign that it's stable. In the other limit, if its carbon can also become graphite with no barrier, which may be too easy, the precursor alone first goes on depositing at 200 °C in rev-vdW-DF2. Only bare C atoms and chains become graphite, so any other fragments can jam the face, and delay that by over 100 K. Growth counts as self-limited at 250 to 475 °C in RPBE, though it's unlimited at a lower temperature. Only thresholds tell the two apart, so it may still rise in step with the dose. In rev-vdW-DF2 at 375 to 400 °C a dose converts or removes nearly all of the main solid in the one layer within reach, so with a deeper reach it might go on. Near or below the simulated amounts of O*, DFT's layers rebuild the face or react, so their saturation is unsure, and a real face may go on reacting.", "rev-vdW-DF2": 0.0, "r²SCAN+rVV10": 0.0, "optB88-vdW": 0.0, "RPBE": 0.0}, {"member": "SiH4 and then H2", "note": "Any metal from the precursor by itself grows at this compound face's rates, though it would soon cover the face, so such growth may be false. The precursor's carbon has no sink in the model's main runs, so any that stays shuts the face, and limits the growth by assumption. A lack of deposition by the precursor alone, or a window's upper end, is therefore no sign that it's stable. In the other limit, if its carbon can also become graphite with no barrier, which may be too easy, the precursor alone first goes on depositing at 200 °C in rev-vdW-DF2. Only bare C atoms and chains become graphite, so any other fragments can jam the face, and delay that by over 100 K. Growth counts as self-limited at 350 to 425 °C in optB88-vdW, but may not be saturated, since at up to 100 K less the deposit rises steeply with a longer dose. At 150 °C in r²SCAN+rVV10 the cycles don't settle, but swing, and their mean is given. Such swings need the model's uniform layer, and may not be real. In rev-vdW-DF2 at 200 to 400 °C a dose converts or removes nearly all of the main solid in the one layer within reach, so with a deeper reach it might go on. Near or below the simulated amounts of O*, DFT's layers rebuild the face or react, so their saturation is unsure, and a real face may go on reacting.", "rev-vdW-DF2": 0.0, "r²SCAN+rVV10": 0.0, "optB88-vdW": 0.0, "RPBE": 0.0}, {"member": "SiHCl3 and then H2", "note": "At 225 to 325 °C in RPBE the deposit's ratio of Si to Co is over an eighth off 1, so some or all of it is another silicide or the metal, though it counts as CoSi. Any metal from the precursor by itself grows at this compound face's rates, though it would soon cover the face, so such growth may be false. The precursor's carbon has no sink in the model's main runs, so any that stays shuts the face, and limits the growth by assumption. A lack of deposition by the precursor alone, or a window's upper end, is therefore no sign that it's stable. In the other limit, if its carbon can also become graphite with no barrier, which may be too easy, the precursor alone first goes on depositing at 200 °C in rev-vdW-DF2. Only bare C atoms and chains become graphite, so any other fragments can jam the face, and delay that by over 100 K. Growth counts as self-limited at 400 to 425 °C in rev-vdW-DF2, though it's unlimited at a lower temperature. Only thresholds tell the two apart, so it may still rise in step with the dose. Growth counts as self-limited at 350 to 425 °C in optB88-vdW, but may not be saturated, since at up to 100 K less the deposit rises steeply with a longer dose. At 150 °C in r²SCAN+rVV10 the cycles don't settle, but swing, and their mean is given. Such swings need the model's uniform layer, and may not be real. Up to 400 °C the film is etched as CoCl2 in only some functionals (400 °C in RPBE), so that may be their error. Near or below the simulated amounts of N* and O*, DFT's layers rebuild the face or react, so their saturation is unsure, and a real face may go on reacting.", "rev-vdW-DF2": 0.0, "r²SCAN+rVV10": 0.0, "optB88-vdW": 0.0, "RPBE": 125.0}], "agreement": {"margin": 25.0, "all methods but RPBE": {"on_each_member's_sign": {"agree": 0, "disagree": 0, "too_close_to_tell": 12}, "on_each_pair's_order": {"agree": 0, "disagree": 0, "too_close_to_tell": 66}}, "all methods": {"on_each_member's_sign": {"agree": 0, "disagree": 0, "too_close_to_tell": 12}, "on_each_pair's_order": {"agree": 0, "disagree": 0, "too_close_to_tell": 66}}, "r²SCAN+rVV10 against rev-vdW-DF2": {"on_each_member's_sign": {"agree": 0, "disagree": 0, "too_close_to_tell": 12}, "on_each_pair's_order": {"agree": 0, "disagree": 0, "too_close_to_tell": 66}, "mean_difference": 0.0, "mean_absolute_difference_as_percent_of_the_mean_size": null, "mean_absolute_difference_in_changes_between_members_as_percent_of_their_mean_size": null}, "optB88-vdW against rev-vdW-DF2": {"on_each_member's_sign": {"agree": 0, "disagree": 0, "too_close_to_tell": 12}, "on_each_pair's_order": {"agree": 0, "disagree": 0, "too_close_to_tell": 66}, "mean_difference": 0.0, "mean_absolute_difference_as_percent_of_the_mean_size": null, "mean_absolute_difference_in_changes_between_members_as_percent_of_their_mean_size": null}, "RPBE against rev-vdW-DF2": {"on_each_member's_sign": {"agree": 0, "disagree": 0, "too_close_to_tell": 12}, "on_each_pair's_order": {"agree": 0, "disagree": 0, "too_close_to_tell": 66}, "mean_difference": 10.4, "mean_absolute_difference_as_percent_of_the_mean_size": null, "mean_absolute_difference_in_changes_between_members_as_percent_of_their_mean_size": null}}}]}